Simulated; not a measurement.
{"material": "P-3m1 Sb₂Te(0001) on Pnma Cd₂GeAs₄(100)", "family": "metals on semiconductors and insulators", "design": {"substrate": "Cd2GeAs4", "film": "Sb2Te", "fit": 1}, "method": "One abrupt interface between two stoichiometric slabs in vacuum, at 0 K, with the film strained to the substrate. Indices are on the axes of each space group's standard setting. Each crystal was relaxed beforehand in r²SCAN+rVV10 in VASP. The learned potential PET-MAD ranked its faces and endings, and with D3 chose the arrangement, and but for magnetic metals and some other magnets set the film's thinning and inner displacements and each slab's far face, which DFT holds as they are. r²SCAN+rVV10 in our DFT code (PAW, 480 eV, dipole correction) relaxed up to 6 Å on each side of the interface, and the same atoms of each slab alone, for up to three pairs of endings. The values are those of the pair with the highest work of separation less the cost of its two cuts, which is the potential's less what the bare slabs gain in DFT. Band edges are those of the unstrained bulk crystals in HSE06, plus any spin–orbit shift, lined up by the atoms' potentials in each slab's middle, and followed to the interface along any field there. The spin–orbit shifts of Cd₂GeAs₄ are from r²SCAN in VASP.", "check_against_measurements": {"summary": "The barriers were compared with published measurements on 249 pairs, whatever face was measured and with a pair's two barriers related by its measured gap, and were 0.45 eV off for electrons and 0.53 for holes (root mean square), with the largest misses on wide gaps. Their differences between two substrates under one metal beat predicting none, though for electrons only narrowly without the gaps of over 5 eV, but those between two metals on one substrate didn't: they were 0.44 eV off against 0.38, though 70% of those measured at 0.2 eV or more had the right sign. The works were compared with those of 62 pairs, mostly from liquid drops on ceramics or glass and then raised by 28% (the median by which the solid metals' calculated surface energies exceed their liquids' measured surface tensions), and were 0.76 J/m² too high on average, most of all on nitrides, SiC and diamond, and their differences were worse than predicting none (1.04 against 0.54 J/m²). The dipole is unchecked. Where two metals' barriers were calculated to differ by 0.65 eV or more, the measured difference was typically a third of that, so a ranking of metals is the calculation's, and may not hold in real contacts. The 25 electron barriers that were calculated at 0.6 eV or less, with 1.5 eV or more for holes, were 0.5 eV too low on average. About a fifth of the library was added after this comparison: most of its magnets, ordered alloys and semimetals, every crystal of over 24 atoms, and those with Pr, Nd or a noble gas. Eleven electron barriers with those metals, seven of them Cr's, were then 0.77 eV off, or 0.43 without Cr on BN, which was 2.2 eV too low. Three more were stopped unfinished.", "properties": {"electron barrier": {"bar": "missed, with an error in a change of substrate of 0.63 eV, against a bar of 0.40 and 1.31 for predicting no change", "least_change_taken_as_resolved": "0.65 eV"}, "hole barrier": {"bar": "missed, with an error in a change of substrate of 0.80 eV, against a bar of 0.40 and 1.71 for predicting no change", "least_change_taken_as_resolved": "0.8 eV"}}, "failed": {"a barrier's change between two metals on one substrate": "an error of 0.44 eV, against a bar of 0.40 and 0.38 for predicting no change", "work of separation": "an error in a change of 1.04 J/m², against a bar of 0.45 and 0.54 for predicting no change"}}, "known_limit": "Against measurements of liquid metals on crystals with a gap, this method's works of separation did worse than predicting no change. They are those of ideal, clean faces, and can be many times the measured ones, above all on diamond, SiC and nitrides.", "warnings": ["Only those faces of Cd₂GeAs₄ that have small cells were tried, so it may have one of lower energy.", "Nothing tests how far the two crystals would react in time, or whether this interface could be grown. Other faces, endings or oxygen contents can give very different values."], "caution": "Some of these results are doubtful; see the notes after them.", "substrate": {"formula": "Cd2GeAs4", "space_group": "Pnma", "lattice_lengths_A": [7.23, 7.416, 12.73], "face": "(100)", "cells_in_the_ending": 1, "outer_planes_before_relaxing": "Cd₂GeAs₂, As₂ at 0.5 Å, GeAs₂ at 1.2 Å, Cd₂As₂ at 1.5 Å", "on_the_relaxed_bare_face": "each element's outermost atom lies at a depth of 0.0 Å for As, 0.3 Å for Ge and 1.0 Å for Cd", "hse06_gap_eV": 0.73, "r2scan_rvv10_gap_without_spin_orbit_coupling_eV": 0.57, "spin_orbit_coupling_included": true, "bare_ionisation_energy_eV": 5.11, "bare_electron_affinity_eV": 4.38}, "film": {"formula": "Sb2Te", "space_group": "P-3m1", "lattice_lengths_A": [4.316, 4.316, 17.768], "face": "(0001)", "cells_in_the_ending": 1, "outer_planes_before_relaxing": "Sb, Sb at 1.5 Å", "on_the_relaxed_bare_face": "each element's outermost atom lies at a depth of 0.0 Å for Sb and 8.1 Å for Te", "note": "The lattice lengths are the unstrained crystal's, and the bare levels the strained film's.", "bare_work_function_eV": 4.19}, "fit": "6 cells of Sb₂Te(0001) on 1 of Cd₂GeAs₄(100), with [1-100] along [010], in 94.4 Å² and 152 atoms; the film is strained by −0.8% and −1.7% in the plane and +2.1% along its normal", "values": {"electron_barrier_eV": 0.45, "hole_barrier_eV": 0.28, "work_of_separation_J_per_m2": 0.47, "shortest_distance_across_A": 2.65, "interface_dipole_eV": -0.63}, "standard_errors": {"electron_barrier_eV": 0.12, "hole_barrier_eV": 0.12, "interface_dipole_eV": 0.12}, "definitions": {"electron_barrier_eV": "The substrate's conduction edge less the Fermi level.", "hole_barrier_eV": "The Fermi level less the substrate's valence edge.", "work_of_separation_J_per_m2": "The energy to part the interface into two relaxed slabs, with the film still strained.", "shortest_distance_across_A": "The shortest distance between an atom of the substrate and one of the film.", "interface_dipole_eV": "How far joining raises the film's levels against the substrate's, from where a common vacuum level puts them.", "standard_errors": "Rough allowances for tied endings, a field in a slab, charge in r²SCAN's bands or a semimetal's gap on the k-mesh. They aren't statistical, and leave out the method's own error."}, "search": ["the learned potential PET-MAD, with D3's dispersion, relaxed 32 placings of 2 pairs of endings, and has a work of separation of 0.57 J/m² for this one", "Cd₂GeAs₄ ends, before relaxing and in one cell of its face, in Cd₂GeAs₂, As₂ at 0.5 Å, GeAs₂ at 1.2 Å, Cd₂As₂ at 1.5 Å", "Sb₂Te ends, before relaxing and in one cell of its face, in Sb, Sb at 1.5 Å"], "other_endings": ["in the same DFT with Sb₂Te ending in Te, Sb at 1.7 Å, which ranks 0.10 J/m² behind: electron barrier 0.51 eV, hole barrier 0.22 eV, dipole −0.67 eV and work of separation 0.36 J/m², with a bare work function of 4.23 eV for Sb₂Te and Te–As nearest across (its joined cell's furthest atom, of As, moved 0.44 Å; less sure, for a field in a slab and states deep in a bare slab's gap)"], "bonding": "shortest distance across 2.65 Å (Sb–As, the film's atom first); contacts within 1.17 times their covalent radii and 0.7 Å of both atoms' shortest: Sb–As 1.1 per nm² at 2.65 Å, Sb–Ge 1.1 per nm² at 2.82 Å, Sb–Cd 2.1 per nm² at 2.89–3.05 Å", "structure": {"cell_A": [[7.416, 0.0, 0.0], [0.0, 12.73, 0.0], [0.0, 0.0, 56.0]], "symbols": "As As Cd Cd Ge As As As As Ge Cd Cd As As As As Cd Cd Ge As As As As Ge Cd Cd As As As As Cd Cd Ge As As As As Ge Cd Cd As As As As Cd Cd Ge As As As As Ge Cd Cd As As As As Cd Cd Ge As As As As Ge Cd Cd As As As As Cd Cd Ge As As As As Ge Cd Cd As As As As Cd Cd Ge As As As As Ge Cd Cd As As Te Sb Te Sb Te Sb Sb Sb Sb Te Sb Te Sb Te Sb Sb Sb Sb Te Sb Te Sb Te Sb Sb Sb Sb Te Sb Te Sb Te Sb Sb Sb Sb Te Sb Te Sb Te Sb Sb Sb Sb Te Sb Te Sb Te Sb Sb Sb Sb", "substrate_atoms": 98, "positions_from_the_learned_potential_A": [[1.86, 5.37, 7.66], [1.85, 12.38, 7.37], [0.33, 1.64, 8.27], [3.38, 1.64, 8.27], [5.56, 5.44, 7.54], [3.79, 8.62, 7.98], [7.34, 8.62, 7.97], [3.71, 4.21, 8.74], [7.41, 4.22, 8.73], [1.86, 7.5, 8.94], [0.1, 11.1, 9.01], [3.6, 11.1, 9.01], [5.57, 0.37, 9.15], [5.56, 7.47, 9.16], [1.85, 0.99, 11.23], [1.86, 6.88, 11.33], [0.18, 4.73, 11.32], [3.53, 4.73, 11.32], [5.56, 1.03, 11.45], [3.79, 10.51, 11.68], [7.33, 10.51, 11.68], [3.61, 2.23, 12.34], [0.1, 2.23, 12.34], [1.85, 11.68, 12.59], [7.23, 8.02, 12.68], [3.9, 8.02, 12.68], [5.56, 5.85, 12.69], [5.56, 11.75, 12.85], [1.85, 5.38, 14.8], [1.85, 12.22, 14.96], [0.19, 1.66, 14.97], [3.52, 1.66, 14.97], [5.56, 5.31, 15.06], [3.81, 8.59, 15.31], [7.32, 8.59, 15.31], [3.61, 4.14, 15.96], [0.1, 4.14, 15.96], [1.85, 7.42, 16.21], [7.23, 11.07, 16.3], [3.9, 11.07, 16.3], [5.56, 0.51, 16.31], [5.56, 7.35, 16.46], [1.85, 0.98, 18.42], [1.85, 6.88, 18.57], [0.19, 4.71, 18.58], [3.52, 4.71, 18.58], [5.56, 1.05, 18.67], [3.81, 10.5, 18.92], [7.32, 10.5, 18.92], [3.61, 2.23, 19.57], [0.1, 2.23, 19.57], [1.85, 11.68, 19.82], [7.23, 8.02, 19.91], [3.9, 8.02, 19.91], [5.56, 5.85, 19.92], [5.56, 11.75, 20.08], [1.85, 5.38, 22.03], [1.85, 12.22, 22.19], [0.19, 1.66, 22.2], [3.52, 1.66, 22.2], [5.56, 5.31, 22.29], [3.81, 8.59, 22.54], [7.32, 8.59, 22.54], [3.61, 4.14, 23.19], [0.1, 4.14, 23.19], [1.85, 7.42, 23.44], [7.23, 11.07, 23.53], [3.9, 11.07, 23.53], [5.56, 0.51, 23.54], [5.56, 7.35, 23.69], [1.85, 0.98, 25.65], [1.85, 6.88, 25.8], [0.19, 4.71, 25.81], [3.52, 4.71, 25.81], [5.56, 1.05, 25.9], [3.81, 10.5, 26.15], [7.32, 10.5, 26.15], [3.62, 2.23, 26.8], [0.09, 2.23, 26.81], [1.85, 11.69, 27.02], [7.24, 8.02, 27.12], [3.88, 8.02, 27.12], [5.56, 5.86, 27.1], [5.56, 11.75, 27.31], [1.86, 5.07, 29.31], [1.85, 12.32, 29.36], [0.08, 1.66, 29.44], [3.65, 1.61, 29.42], [5.55, 5.15, 29.43], [3.73, 8.51, 29.76], [7.35, 8.46, 29.77], [3.69, 4.01, 30.55], [0.02, 4.06, 30.57], [1.85, 7.19, 30.57], [7.4, 10.92, 30.72], [3.71, 10.95, 30.79], [5.58, 0.15, 30.86], [5.51, 7.2, 30.8], [0.61, 4.92, 48.63], [6.79, 7.05, 46.93], [5.54, 4.92, 44.94], [0.59, 4.92, 42.99], [6.76, 7.04, 41.28], [5.54, 4.92, 38.64], [0.57, 4.91, 37.09], [6.68, 7.05, 34.82], [5.51, 4.92, 33.22], [0.61, 9.16, 48.63], [6.79, 11.29, 46.93], [5.54, 9.17, 44.94], [0.59, 9.17, 42.99], [6.76, 11.29, 41.28], [5.54, 9.16, 38.64], [0.59, 9.17, 37.1], [6.75, 11.25, 34.93], [5.52, 9.25, 33.28], [4.32, 7.04, 48.63], [3.09, 9.17, 46.93], [1.84, 7.04, 44.94], [4.3, 7.04, 42.99], [3.06, 9.17, 41.28], [1.83, 7.04, 38.64], [4.31, 7.04, 37.09], [3.06, 9.18, 34.83], [1.8, 7.0, 33.34], [0.61, 0.68, 48.63], [6.79, 2.81, 46.93], [5.54, 0.68, 44.94], [0.59, 0.68, 42.99], [6.76, 2.8, 41.28], [5.54, 0.68, 38.64], [0.59, 0.69, 37.1], [6.84, 2.92, 34.82], [5.53, 0.69, 33.44], [4.32, 11.29, 48.63], [3.09, 0.68, 46.93], [1.84, 11.29, 44.94], [4.3, 11.29, 42.99], [3.06, 0.68, 41.28], [1.83, 11.29, 38.64], [4.31, 11.29, 37.08], [2.94, 0.7, 34.79], [1.81, 11.24, 33.24], [4.32, 2.8, 48.63], [3.09, 4.93, 46.93], [1.84, 2.8, 44.94], [4.3, 2.8, 42.99], [3.06, 4.92, 41.28], [1.83, 2.8, 38.64], [4.27, 2.8, 37.08], [3.1, 4.82, 34.81], [1.8, 2.82, 33.16]], "relaxed_positions_A": [[1.86, 5.37, 7.66], [1.85, 12.38, 7.37], [0.33, 1.64, 8.27], [3.38, 1.64, 8.27], [5.56, 5.44, 7.54], [3.79, 8.62, 7.98], [7.34, 8.62, 7.97], [3.71, 4.21, 8.74], [7.41, 4.22, 8.73], [1.86, 7.5, 8.94], [0.1, 11.1, 9.01], [3.6, 11.1, 9.01], [5.57, 0.37, 9.15], [5.56, 7.47, 9.16], [1.85, 0.99, 11.23], [1.86, 6.88, 11.33], [0.18, 4.73, 11.32], [3.53, 4.73, 11.32], [5.56, 1.03, 11.45], [3.79, 10.51, 11.68], [7.33, 10.51, 11.68], [3.61, 2.23, 12.34], [0.1, 2.23, 12.34], [1.85, 11.68, 12.59], [7.23, 8.02, 12.68], [3.9, 8.02, 12.68], [5.56, 5.85, 12.69], [5.56, 11.75, 12.85], [1.85, 5.38, 14.8], [1.85, 12.22, 14.96], [0.19, 1.66, 14.97], [3.52, 1.66, 14.97], [5.56, 5.31, 15.06], [3.81, 8.59, 15.31], [7.32, 8.59, 15.31], [3.61, 4.14, 15.96], [0.1, 4.14, 15.96], [1.85, 7.42, 16.21], [7.23, 11.07, 16.3], [3.9, 11.07, 16.3], [5.56, 0.51, 16.31], [5.56, 7.35, 16.46], [1.85, 0.98, 18.42], [1.85, 6.88, 18.57], [0.19, 4.71, 18.58], [3.52, 4.71, 18.58], [5.56, 1.05, 18.67], [3.81, 10.5, 18.92], [7.32, 10.5, 18.92], [3.61, 2.23, 19.57], [0.1, 2.23, 19.57], [1.85, 11.68, 19.82], [7.23, 8.02, 19.91], [3.9, 8.02, 19.91], [5.56, 5.85, 19.92], [5.56, 11.75, 20.08], [1.85, 5.38, 22.03], [1.85, 12.22, 22.19], [0.19, 1.66, 22.2], [3.52, 1.66, 22.2], [5.56, 5.31, 22.29], [3.81, 8.59, 22.54], [7.32, 8.59, 22.54], [3.61, 4.14, 23.19], [0.1, 4.14, 23.19], [1.85, 7.42, 23.44], [7.23, 11.07, 23.53], [3.9, 11.07, 23.53], [5.56, 0.51, 23.54], [5.56, 7.35, 23.69], [1.85, 0.98, 25.65], [1.85, 6.88, 25.8], [0.19, 4.71, 25.81], [3.52, 4.71, 25.81], [5.56, 1.05, 25.9], [3.81, 10.5, 26.15], [7.32, 10.5, 26.15], [3.61, 2.22, 26.81], [0.1, 2.23, 26.81], [1.86, 11.69, 27.05], [7.21, 8.02, 27.1], [3.92, 8.01, 27.09], [5.56, 5.83, 27.13], [5.56, 11.74, 27.31], [1.85, 5.1, 29.32], [1.88, 12.26, 29.39], [0.17, 1.64, 29.44], [3.61, 1.61, 29.43], [5.55, 5.15, 29.46], [3.77, 8.56, 29.73], [7.33, 8.49, 29.76], [3.66, 4.01, 30.55], [0.04, 4.05, 30.58], [1.87, 7.25, 30.55], [7.36, 10.93, 30.78], [3.81, 10.95, 30.93], [5.62, 0.23, 30.88], [5.52, 7.23, 30.81], [0.55, 4.91, 48.74], [6.73, 7.04, 47.04], [5.48, 4.91, 45.05], [0.53, 4.91, 43.1], [6.7, 7.03, 41.38], [5.47, 4.91, 38.74], [0.54, 4.92, 37.2], [6.66, 7.04, 34.87], [5.51, 4.94, 33.24], [0.55, 9.15, 48.74], [6.73, 11.28, 47.04], [5.48, 9.15, 45.05], [0.53, 9.15, 43.1], [6.7, 11.28, 41.38], [5.47, 9.15, 38.74], [0.54, 9.17, 37.22], [6.68, 11.25, 35.02], [5.49, 9.24, 33.36], [4.26, 7.03, 48.74], [3.02, 9.16, 47.04], [1.77, 7.03, 45.05], [4.23, 7.03, 43.1], [2.99, 9.15, 41.38], [1.77, 7.03, 38.74], [4.25, 7.03, 37.19], [2.99, 9.15, 34.81], [1.77, 6.97, 33.35], [0.55, 0.67, 48.74], [6.73, 2.79, 47.04], [5.48, 0.67, 45.05], [0.53, 0.67, 43.1], [6.7, 2.79, 41.38], [5.47, 0.67, 38.74], [0.54, 0.66, 37.21], [6.82, 2.91, 34.82], [5.52, 0.68, 33.49], [4.26, 11.27, 48.74], [3.02, 0.67, 47.04], [1.77, 11.28, 45.05], [4.23, 11.28, 43.1], [2.99, 0.67, 41.38], [1.77, 11.27, 38.74], [4.31, 11.28, 37.12], [2.9, 0.64, 34.75], [1.91, 11.2, 33.1], [4.26, 2.79, 48.74], [3.02, 4.92, 47.04], [1.77, 2.79, 45.05], [4.23, 2.79, 43.1], [2.99, 4.91, 41.38], [1.77, 2.79, 38.74], [4.24, 2.78, 37.19], [3.08, 4.81, 34.83], [1.79, 2.81, 33.18]], "largest_force_eV_per_A": 0.075}, "notes_on_the_results": {"warnings": ["The slab of Cd₂GeAs₄ carries a field, by which its levels are put 0.20 eV lower at the interface than in its middle. The values are less sure for that.", "Alone, the slab of Cd₂GeAs₄ has states deep in its gap, as a face that isn't fully reconstructed does. Its bare levels, the dipole and the work may therefore be far from a real surface's, and so may the line-up where the crystals hardly bond.", "Sb₂Te has few states at its Fermi level, which its faces, strain or doping can therefore move, and it's calculated without spin–orbit coupling. On this k-mesh its slab shows a gap of 0.24 eV, within which that level is unsure, and the standard errors allow half of it.", "The comparison with measurements had no search of the whole zone, and took every spin–orbit shift from r²SCAN, so it doesn't test how the edges of Cd₂GeAs₄ are found here."]}, "run_times": ["structure search with the learned potential PET-MAD and D3 (152 atoms): 168 s on 16 vCPUs (AMD EPYC).", "r²SCAN+rVV10 potentials and edges of a bulk crystal in our DFT code (28 atoms): 20 s on 16 vCPUs (AMD EPYC).", "HSE06 band edges of a bulk crystal in our DFT code (28 atoms): 53 s on 60 vCPUs (AMD EPYC).", "r²SCAN+rVV10 relaxation of a slab in our DFT code, 5 runs (54 to 152 atoms): 33 to 1,385 s each on 16 vCPUs (Intel Xeon).", "r²SCAN+rVV10 single point of a slab in our DFT code, 3 runs (98 to 152 atoms): 326 to 1,105 s each on 60 vCPUs (Intel Xeon).", "r²SCAN+rVV10 single point of a slab in our DFT code, 2 runs (54 atoms): 177 to 340 s each on 16 vCPUs (Intel Xeon).", "HSE06 band edges of Cd₂GeAs₄, at listed points and over the zone, in our DFT code (28 atoms): 30 s on 16 vCPUs (AMD EPYC)."]}